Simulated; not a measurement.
{"formula": "Fr2Mg3S4", "space_group": "Ibam", "property": "orbital make-up of the electronic states", "method": {"name": "r²SCAN+rVV10, with Löwdin's projections of the states", "program": "our DFT code", "known_error": "In our tests on 61 crystals, our DFT code and VASP agreed within 0.05 eV on a centre and 1 point on a share nine times in ten, but another choice of orbitals often changes a share by 10 to 60% of itself, and typically moves a centre by 0.1 eV, or by 0.3 for an early metal's d and 0.7 for a metal's p."}, "notes": ["Our DFT code projects the states on free atoms' orbitals, made orthogonal by Löwdin's method, and our own script averages over energy, so counts and shares are approximate.", "A shell's centre is the mean energy of the middle 80% of its filled states, over all its element's atoms, and its marks are the means around their 10% and 90% points. Its count includes its share of the bonds, so a formally empty shell has one too.", "Energies are from the valence-band top, and states are counted down to −17 eV. A shell may have gaps between its marks, so its centre is a mean and needn't be a level. Weight in a distant band can pull a mark far out, and the centre too.", "The shares of the highest filled and the lowest empty state are means over any states that are degenerate with them. Those within 0.3 eV can differ, since a flatter band nearby can outweigh that state.", "The values leave out spin–orbit coupling.", "The remaining notes are on the crystal's structure and ground state.", "Nearly all the compounds of Fr from which the hull is built are copies of like elements' compounds, so a missing competing phase is likelier than usual.", "The gap in r²SCAN+rVV10 is typically 20 to 30% too narrow, by our tests."], "caution": "Some of these results are doubtful; see the notes after them.", "structure": {"cell": {"a": 6.09, "b": 11.631, "c": 14.414}, "sites": [["Fr", "8j", 0.2349, 0.3806, 0], ["Mg", "4a", 0, 0, 0.25], ["Mg", "8g", 0, 0.2739, 0.25], ["S", "16k", 0.2174, 0.1348, 0.1561]], "relaxed_in": "r²SCAN+rVV10", "starting_structure": "a guess, made by putting other elements into another crystal's structure, with its cell estimated from like compounds, by learned potentials and a fit to DFT's volumes"}, "values": {"filled_shells": {"S 3p": {"electrons_per_atom": 5.4, "centre_eV": -1.02, "lower_mark_eV": -2.5, "upper_mark_eV": -0.2}}, "shares_within_0.3_eV_of_the_valence_band_top_percent": {"S 3p": 96, "the rest": 4}, "shares_within_0.3_eV_of_the_conduction_band_bottom_percent": {"S 3p": 3, "the rest": 97}, "shares_of_the_highest_filled_state_percent": {"S 3p": 98, "the rest": 2}, "shares_of_the_lowest_empty_state_percent": {"S 3p": 1, "the rest": 99}}, "ground_state": {"method": "r²SCAN+rVV10", "program": "our DFT code", "energy_above_hull_meV_per_atom": 0, "magnetic_order": "none"}, "notes_on_the_results": {"notes": ["The rest of the states lies in shells that aren't named, such as most elements' outer s, or in no orbital, as between the atoms. At the conduction-band bottom it is so large that the named shells are a poor description. Most metals' empty p shells aren't projected on, so their neighbours' counts and shares take in part of that weight."]}, "run_times": {"this_property": ["Our DFT code, r²SCAN+rVV10 single point with density of states (18 atoms, 5×5×5 k-mesh, 11×11×11 k-mesh for the density of states): 2.2 min on 16 vCPUs (Intel Xeon)."]}}